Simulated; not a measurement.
{"formula": "Ti3Rh4Au", "space_group": "R-3m", "property": "Bader charges", "method": {"name": "r²SCAN, with Bader's analysis of the density", "program": "our DFT code", "known_error": "In our tests on over 100 crystals, our DFT code's and VASP's mean charges of an element differed by 0.01 e in the median, and by about 0.3 e at most, in perchlorates, where our DFT code's match a calculation with all the electrons."}, "notes": ["Sites are numbered by element in the order of the structure's list, and are given only where an element's atoms differ by 0.05 e or more.", "A Bader charge is not an oxidation state: in a salt it's usually smaller, and in an alloy it also counts how the atoms share the space.", "Our own script averages the atoms' charges, and gives any maximum of the density on a bond between two like atoms of a non-metal or metalloid to those atoms.", "Electrons between the atoms, as in an electride, count as an atom's unless the density has a maximum there.", "The values leave out spin–orbit coupling."], "structure": {"cell": {"a": 4.367, "c": 21.577}, "sites": [["Ti", "3a", 0, 0, 0], ["Ti", "6c", 0, 0, 0.2424], ["Rh", "6c", 0, 0, 0.1129], ["Rh", "6c", 0, 0, 0.3682], ["Au", "3b", 0, 0, 0.5]], "relaxed_in": "r²SCAN", "starting_structure": "a guess, made by putting other elements into another crystal's structure, and relaxing or resizing it with learned potentials"}, "values": {"mean_charges_e": {"Ti": 1.53, "Rh": -0.97, "Au": -0.73}, "charges_of_unlike_sites_e": {"Rh1": -0.92, "Rh2": -1.01}, "mean_basin_volumes_Å3": {"Ti": 9.2, "Rh": 18.1, "Au": 18.9}}, "ground_state": {"method": "r²SCAN", "program": "our DFT code", "energy_above_hull_meV_per_atom": 21, "magnetic_order": "none"}, "run_times": {"this_property": ["Our DFT code, r²SCAN single point with Bader charges (8 atoms, 864 k-points): 26 s on 4 vCPUs (AMD EPYC)."]}}